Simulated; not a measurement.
{"formula": "Zr2TaZn", "space_group": "P4/mmm", "property": "plasma frequency and Fermi velocity", "method": {"name": "r²SCAN", "program": "The DFT code and BoltzTraP2 26.3.1", "known_error": "In our tests on 28 metals, its plasma frequencies missed the measured ones by 13% in the median and were mostly too high, most of all in the magnets Fe and FeSn, at 1.7 and 2.6 times the measured."}, "notes": ["BoltzTraP2 interpolated the bands from 243 irreducible k-points. The sums over the Fermi surface are at 300 K, without spin–orbit coupling. The plasma frequency is Drude's, unscreened. All electrons are taken to have one mean free path λ, which isn't calculated. Correlations that make electrons heavier are left out."], "structure": {"cell": {"a": 3.424, "c": 6.643}, "sites": [["Zr", "2g", 0, 0, 0.2527], ["Ta", "1c", 0.5, 0.5, 0], ["Zn", "1d", 0.5, 0.5, 0.5]], "relaxed_in": "r²SCAN", "starting_structure": "a guess, made by putting other elements into a known structure and scaling its cell"}, "values": {"plasma_frequency_eV": 4.88, "rms_fermi_velocity_1e5_m_per_s": 4.21, "resistivity_times_mean_free_path_1e-16_ohm_m2": 9.34, "lowest_plasma_frequency_eV": 3.63, "highest_plasma_frequency_eV": 5.4, "resistivity_times_mean_free_path_along_best_axis_1e-16_ohm_m2": 7.74, "resistivity_times_mean_free_path_along_worst_axis_1e-16_ohm_m2": 15.9}, "ground_state": {"method": "r²SCAN", "program": "dft", "energy_above_hull_meV_per_atom": 103, "magnetic_order": "none"}, "notes_on_the_results": {"notes": ["The plasma frequency is 5.40 eV in the ab plane and 3.63 along c, with a root mean square of 4.88. On their own k-mesh, these sums have 1.00 states per eV and atom at the Fermi level.", "The resistivity times λ is 7.74 × 10⁻¹⁶ Ω m² in the ab plane and 15.9 along c, with a harmonic mean of 9.34."]}, "run_times": {"this_property": ["r²SCAN single point with band energies, 3 runs (4 atoms, 512 k-points): from 8 s (bands at 105 k-points) to 13 s (bands at 320 k-points) on 4 vCPUs (AMD EPYC), summing to 30 s.", "BoltzTraP2, band interpolation and Boltzmann transport, 2 runs (4 atoms, 5 bands): 4 s (105 irreducible k-points) and 4 s (243 irreducible k-points) on 4 vCPUs (AMD EPYC).", "Together these used 2.5 vCPU-minutes."]}}